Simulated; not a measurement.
{"material": "I-42d CuGaSe₂(103) on Fdd2 Ag₂O₃(010)", "family": "junctions of semiconductors and insulators", "design": {"substrate": "Ag2O3", "film": "CuGaSe2", "fit": 1}, "method": "One abrupt interface between two stoichiometric slabs in vacuum, at 0 K, with the film strained to the substrate. Indices are on the axes of each space group's standard setting. Each crystal was relaxed beforehand in r²SCAN+rVV10 in VASP. The learned potential PET-MAD ranked its faces and endings, and with D3 chose the arrangement, and but for magnetic metals and some other magnets set the film's thinning and inner displacements and each slab's far face, which DFT holds as they are. r²SCAN+rVV10 in our DFT code (PAW, 480 eV, dipole correction) relaxed up to 6 Å on each side of the interface, and the same atoms of each slab alone, for up to three pairs of endings. The values are those of the pair with the highest work of separation less the cost of its two cuts, which is the potential's less what the bare slabs gain in DFT. Band edges are those of the unstrained bulk crystals in HSE06, plus any spin–orbit shift from r²SCAN in VASP, lined up by the atoms' potentials in each slab's middle, and followed to the interface along any field there.", "check_against_measurements": {"summary": "The valence offsets were compared with published measurements on 103 pairs, whatever face was measured, and the conduction offsets on 40, many of them derived from measured gaps. They were 0.91 and 0.93 eV off (root mean square). Half of the valence offsets were within 0.38 eV, but 19 missed by over 1 eV, and the worst by 3.9 eV. Sorted afterwards, those with a face that is said to be made neutral by a partly filled plane, or with a warning of a field, did no better than predicting no change, and those with a gap of over 6 eV were about 1.2 eV off. The work and the dipole are unchecked. About a fifth of the library was added after this comparison: most of its magnets, ordered alloys and semimetals, every crystal of over 24 atoms, and those with Pr, Nd or a noble gas.", "properties": {"valence offset": {"bar": "missed, with a mean error in a change of 0.92 eV, against a bar of 0.35 and 1.76 for predicting no change", "least_change_taken_as_resolved": "0.95 eV"}, "conduction offset": {"bar": "missed, with a mean error in a change of 0.70 eV, against a bar of 0.35 and 1.42 for predicting no change", "least_change_taken_as_resolved": "0.95 eV"}}}, "known_limit": "Our DFT code often warns that a k-mesh, which is shifted off Γ, lacks the crystal's symmetry. For 107 bulk crystals with that warning, the HSE06 gaps were within 0.1 eV of VASP's. Its effect on the slabs is untested.", "warnings": ["Nothing tests how far the two crystals would react in time, or whether this interface could be grown. Other faces, endings or oxygen contents can give very different values."], "caution": "Some of these results are doubtful; see the notes after them.", "substrate": {"formula": "Ag2O3", "space_group": "Fdd2", "lattice_lengths_A": [10.478, 12.9, 3.621], "face": "(010)", "cells_in_the_ending": 1, "outer_planes_before_relaxing": "O, Ag at 0.5 Å, O at 1.1 Å, Ag at 1.7 Å", "on_the_relaxed_bare_face": "each element's outermost atom lies at a depth of 0.0 Å for O and 0.5 Å for Ag", "hse06_gap_eV": 1.7, "r2scan_rvv10_gap_without_spin_orbit_coupling_eV": 0.71, "spin_orbit_coupling_included": true, "bare_ionisation_energy_eV": 7.64, "bare_electron_affinity_eV": 5.93}, "film": {"formula": "CuGaSe2", "space_group": "I-42d", "lattice_lengths_A": [5.594, 5.594, 11.04], "face": "(103)", "cells_in_the_ending": 1, "outer_planes_before_relaxing": "Se, Ga at 0.4 Å, Se at 0.8 Å, Ga at 1.1 Å", "on_the_relaxed_bare_face": "each element's outermost atom lies at a depth of 0.0 Å for Se, 1.1 Å for Ga and 1.9 Å for Cu", "note": "The lattice lengths are the unstrained crystal's, and the bare levels the strained film's.", "hse06_gap_eV": 1.36, "r2scan_rvv10_gap_without_spin_orbit_coupling_eV": 0.59, "spin_orbit_coupling_included": true, "bare_ionisation_energy_eV": 6.0, "bare_electron_affinity_eV": 4.64}, "fit": "1 cell of CuGaSe₂(103) on 3 of Ag₂O₃(010), with [010] along [101], in 56.9 Å² and 169 atoms; the film is strained by +4.9% and −3.5% in the plane and −0.1% along its normal", "values": {"valence_offset_eV": 1.12, "conduction_offset_eV": 0.78, "work_of_separation_J_per_m2": 2.88, "shortest_distance_across_A": 1.7, "interface_dipole_eV": -0.52, "alignment": "staggered (type II), with the lower conduction edge in Ag₂O₃ and the higher valence edge in CuGaSe₂"}, "standard_errors": {"valence_offset_eV": 0.2, "conduction_offset_eV": 0.2, "interface_dipole_eV": 0.2}, "definitions": {"valence_offset_eV": "The film's valence edge less the substrate's.", "conduction_offset_eV": "The film's conduction edge less the substrate's.", "work_of_separation_J_per_m2": "The energy to part the interface into two relaxed slabs, with the film still strained.", "shortest_distance_across_A": "The shortest distance between an atom of the substrate and one of the film.", "interface_dipole_eV": "How far joining raises the film's levels against the substrate's, from where a common vacuum level puts them.", "standard_errors": "Rough allowances for tied endings, a field in a slab, charge in r²SCAN's bands or a semimetal's gap on the k-mesh. They aren't statistical, and leave out the method's own error."}, "search": ["the learned potential PET-MAD, with D3's dispersion, relaxed 32 placings of 2 pairs of endings, and has a work of separation of 3.28 J/m² for this one", "Ag₂O₃ ends, before relaxing and in one cell of its face, in O, Ag at 0.5 Å, O at 1.1 Å, Ag at 1.7 Å", "CuGaSe₂ ends, before relaxing and in one cell of its face, in Se, Ga at 0.4 Å, Se at 0.8 Å, Ga at 1.1 Å"], "other_endings": ["in the same DFT with CuGaSe₂ ending in Cu, Se at 0.4 Å, Cu at 0.8 Å, Se at 1.2 Å, which ranks 0.41 J/m² behind: valence offset +0.77 eV, conduction offset +0.43 eV, dipole −1.19 eV and work of separation 2.44 J/m², with a bare ionisation energy of 5.68 eV for CuGaSe₂ and Ga–O nearest across (its joined cell's furthest atom, of O, moved 2.64 Å; less sure, for a field in a slab, next to no gap in the joined cell, states deep in a bare slab's gap, a rearranged joined cell and the start of a reaction or of mixing)"], "bonding": "shortest distance across 1.70 Å (Se–O, the film's atom first); contacts within 1.17 times their covalent radii and 0.7 Å of both atoms' shortest: Se–O 7.0 per nm² at 1.70–1.79 Å, Ga–O 5.3 per nm² at 1.81–1.87 Å", "structure": {"cell_A": [[1.81, 5.239, 0.0], [-9.052, 5.239, 0.0], [0.0, 0.0, 60.48]], "symbols": "O Ag O Ag O O Ag O Ag O O Ag O Ag O O Ag O Ag O O Ag O Ag O O Ag O Ag O O Ag O Ag O O Ag O Ag O O Ag O Ag O O Ag O Ag O O Ag O Ag O O Ag O Ag O O Ag O Ag O O Ag O Ag O O Ag O Ag O O Ag O Ag O O Ag O Ag O O Ag O Ag O O Ag O Ag O O Ag O Ag O O Ag O Ag O Cu Se Cu Se Ga Se Ga Se Cu Se Cu Se Ga Se Ga Se Cu Se Cu Se Ga Se Ga Se Cu Se Cu Se Ga Se Ga Se Cu Se Cu Se Ga Se Ga Se Cu Se Cu Se Ga Se Ga Se Cu Se Cu Se Ga Se Ga Se Cu Se Cu Se Ga Se Ga Se", "substrate_atoms": 105, "positions_from_the_learned_potential_A": [[-2.82, 7.87, 7.1], [-6.01, 3.94, 7.57], [-3.83, 5.26, 7.84], [-2.63, 6.67, 8.66], [-4.86, 8.02, 9.24], [-2.23, 5.41, 10.25], [-5.43, 9.23, 10.74], [-3.07, 7.86, 11.36], [-5.45, 6.46, 11.95], [-7.66, 5.06, 12.41], [-4.94, 7.68, 13.51], [-6.33, 9.09, 13.97], [-2.15, 5.24, 14.57], [-4.52, 6.62, 15.17], [-3.13, 8.04, 15.63], [-4.03, 5.42, 16.73], [-5.43, 4.0, 17.19], [-4.87, 7.86, 17.79], [-3.62, 6.47, 18.4], [-5.84, 5.06, 18.86], [-3.13, 7.68, 19.96], [-6.33, 3.86, 20.42], [-3.96, 5.24, 21.02], [-2.71, 6.62, 21.62], [-4.94, 8.04, 22.08], [-2.22, 5.42, 23.18], [-5.45, 9.26, 23.62], [-3.17, 7.86, 24.44], [-5.39, 6.39, 24.92], [-7.68, 5.0, 25.42], [-4.97, 7.27, 26.7], [-7.18, 8.82, 26.2], [-1.86, 4.43, 28.38], [-3.58, 5.93, 27.87], [-3.0, 7.54, 29.7], [-6.44, 7.87, 7.1], [1.23, 3.94, 7.57], [-7.45, 5.26, 7.84], [-6.26, 6.67, 8.66], [0.57, 2.78, 9.24], [-5.85, 5.41, 10.25], [-0.0, 3.99, 10.74], [-6.69, 7.86, 11.36], [-0.02, 1.22, 11.95], [-0.41, 5.06, 12.41], [0.49, 2.44, 13.51], [-0.9, 3.86, 13.97], [-5.77, 5.24, 14.57], [-8.14, 6.62, 15.17], [-6.75, 8.04, 15.63], [-7.66, 5.42, 16.73], [-7.24, 9.24, 17.19], [0.56, 2.62, 17.79], [-7.24, 6.47, 18.4], [1.4, 5.06, 18.86], [-6.75, 7.68, 19.96], [0.91, 3.86, 20.42], [-7.58, 5.24, 21.02], [-6.33, 6.62, 21.62], [0.49, 2.8, 22.08], [-5.84, 5.42, 23.18], [-0.04, 4.03, 23.63], [-6.7, 7.86, 24.44], [0.04, 1.22, 24.85], [-0.49, 5.01, 25.4], [0.5, 2.16, 26.57], [-1.89, 3.53, 26.32], [-5.68, 4.43, 28.08], [-7.13, 6.06, 27.56], [-6.08, 6.48, 29.51], [-1.01, 2.63, 7.1], [-2.39, 3.94, 7.57], [-0.21, 5.26, 7.84], [-0.82, 1.44, 8.66], [-3.05, 2.78, 9.24], [1.39, 5.41, 10.25], [-3.62, 3.99, 10.74], [-1.26, 2.62, 11.36], [-1.83, 6.46, 11.95], [-4.03, 5.06, 12.41], [-3.13, 2.44, 13.51], [-4.52, 3.86, 13.97], [1.47, 5.24, 14.57], [-0.9, 6.62, 15.17], [-1.32, 2.8, 15.63], [-0.41, 5.42, 16.73], [-1.81, 4.0, 17.19], [-3.06, 2.62, 17.79], [-1.81, 1.24, 18.4], [-2.22, 5.06, 18.86], [-1.32, 2.44, 19.96], [-2.71, 3.86, 20.42], [-0.34, 5.24, 21.02], [-0.9, 1.38, 21.62], [-3.13, 2.8, 22.08], [1.4, 5.42, 23.18], [-3.65, 4.0, 23.65], [-1.29, 2.62, 24.36], [-1.85, 6.41, 24.9], [-4.11, 4.91, 25.48], [-3.37, 1.98, 26.71], [-5.4, 3.46, 26.29], [1.61, 4.68, 27.96], [0.06, 6.06, 27.42], [-0.71, 2.05, 28.98], [-0.31, 4.74, 52.72], [-2.23, 3.76, 53.38], [-3.64, 5.36, 52.32], [-5.89, 4.87, 52.84], [-7.22, 6.23, 51.57], [-0.61, 0.71, 51.55], [-2.19, 2.61, 51.33], [-2.72, 7.04, 50.91], [-5.97, 3.82, 50.69], [-6.46, 7.99, 50.13], [0.96, 4.46, 49.66], [-1.31, 3.72, 49.32], [-2.78, 5.61, 48.97], [-5.07, 4.71, 48.61], [-6.56, 6.55, 48.17], [0.17, 0.52, 47.83], [-1.38, 2.31, 47.4], [-1.85, 6.78, 47.04], [-5.2, 3.33, 46.63], [-5.65, 7.75, 46.26], [-7.17, 9.58, 45.87], [-0.42, 3.49, 45.52], [-1.93, 5.33, 45.1], [-4.25, 4.54, 44.76], [-5.8, 6.33, 44.33], [-8.08, 5.56, 43.97], [-0.57, 2.11, 43.56], [-1.02, 6.53, 43.19], [-4.35, 3.12, 42.8], [-4.84, 7.51, 42.45], [-6.35, 9.35, 42.03], [0.38, 3.32, 41.69], [-1.17, 5.11, 41.26], [-3.44, 4.34, 40.9], [-4.99, 6.13, 40.49], [-7.25, 5.31, 40.12], [0.28, 1.9, 39.73], [-0.21, 6.29, 39.38], [-3.53, 2.89, 38.96], [-4.04, 7.34, 38.62], [-5.59, 9.13, 38.19], [-7.86, 8.36, 37.83], [-0.35, 4.91, 37.42], [-2.62, 4.09, 37.05], [-4.14, 5.92, 36.66], [-6.44, 5.08, 36.31], [-7.94, 6.91, 35.89], [-1.21, 0.88, 35.55], [-2.76, 2.67, 35.12], [-3.25, 7.17, 34.76], [-4.73, 9.02, 34.26], [-6.99, 8.1, 34.03], [0.59, 4.72, 33.58], [-1.75, 3.96, 33.35], [-3.37, 5.73, 32.81], [-5.5, 4.7, 32.26], [-7.14, 6.41, 32.37], [-0.32, 0.62, 31.66], [-2.06, 2.41, 31.64], [-2.13, 6.54, 30.91], [-5.8, 3.89, 29.8], [-6.15, 7.88, 30.54], [1.26, 4.26, 29.68], [-1.16, 3.53, 29.68]], "relaxed_positions_A": [[-2.82, 7.87, 7.1], [-6.01, 3.94, 7.57], [-3.83, 5.26, 7.84], [-2.63, 6.67, 8.66], [-4.86, 8.02, 9.24], [-2.23, 5.41, 10.25], [-5.43, 9.23, 10.74], [-3.07, 7.86, 11.36], [-5.45, 6.46, 11.95], [-7.66, 5.06, 12.41], [-4.94, 7.68, 13.51], [-6.33, 9.09, 13.97], [-2.15, 5.24, 14.57], [-4.52, 6.62, 15.17], [-3.13, 8.04, 15.63], [-4.03, 5.42, 16.73], [-5.43, 4.0, 17.19], [-4.87, 7.86, 17.79], [-3.62, 6.47, 18.4], [-5.84, 5.06, 18.86], [-3.13, 7.68, 19.96], [-6.33, 3.86, 20.42], [-3.96, 5.24, 21.02], [-2.71, 6.62, 21.62], [-4.94, 8.04, 22.08], [-2.22, 5.42, 23.18], [-5.43, 9.26, 23.64], [-3.15, 7.87, 24.44], [-5.41, 6.39, 24.92], [-7.68, 5.01, 25.43], [-5.0, 7.23, 26.71], [-7.16, 8.81, 26.22], [-1.98, 4.38, 28.31], [-3.62, 5.92, 27.9], [-3.0, 7.51, 29.72], [-6.44, 7.87, 7.1], [1.23, 3.94, 7.57], [-7.45, 5.26, 7.84], [-6.26, 6.67, 8.66], [0.57, 2.78, 9.24], [-5.85, 5.41, 10.25], [-0.0, 3.99, 10.74], [-6.69, 7.86, 11.36], [-0.02, 1.22, 11.95], [-0.41, 5.06, 12.41], [0.49, 2.44, 13.51], [-0.9, 3.86, 13.97], [-5.77, 5.24, 14.57], [-8.14, 6.62, 15.17], [-6.75, 8.04, 15.63], [-7.66, 5.42, 16.73], [-7.24, 9.24, 17.19], [0.56, 2.62, 17.79], [-7.24, 6.47, 18.4], [1.4, 5.06, 18.86], [-6.75, 7.68, 19.96], [0.91, 3.86, 20.42], [-7.58, 5.24, 21.02], [-6.33, 6.62, 21.62], [0.49, 2.8, 22.08], [-5.84, 5.42, 23.18], [-0.04, 4.03, 23.64], [-6.7, 7.87, 24.44], [0.05, 1.21, 24.86], [-0.54, 4.97, 25.43], [0.56, 2.11, 26.59], [-1.86, 3.47, 26.33], [-5.68, 4.42, 28.15], [-7.1, 6.0, 27.58], [-6.12, 6.52, 29.51], [-1.01, 2.63, 7.1], [-2.39, 3.94, 7.57], [-0.21, 5.26, 7.84], [-0.82, 1.44, 8.66], [-3.05, 2.78, 9.24], [1.39, 5.41, 10.25], [-3.62, 3.99, 10.74], [-1.26, 2.62, 11.36], [-1.83, 6.46, 11.95], [-4.03, 5.06, 12.41], [-3.13, 2.44, 13.51], [-4.52, 3.86, 13.97], [1.47, 5.24, 14.57], [-0.9, 6.62, 15.17], [-1.32, 2.8, 15.63], [-0.41, 5.42, 16.73], [-1.81, 4.0, 17.19], [-3.06, 2.62, 17.79], [-1.81, 1.24, 18.4], [-2.22, 5.06, 18.86], [-1.32, 2.44, 19.96], [-2.71, 3.86, 20.42], [-0.34, 5.24, 21.02], [-0.9, 1.38, 21.62], [-3.13, 2.8, 22.08], [1.4, 5.42, 23.18], [-3.65, 4.0, 23.65], [-1.29, 2.63, 24.41], [-1.87, 6.39, 24.9], [-4.12, 4.92, 25.46], [-3.35, 1.95, 26.71], [-5.4, 3.44, 26.33], [1.6, 4.67, 27.98], [0.06, 6.02, 27.41], [-0.75, 2.04, 28.94], [-0.32, 4.73, 52.73], [-2.24, 3.75, 53.39], [-3.65, 5.35, 52.33], [-5.9, 4.86, 52.84], [-7.23, 6.22, 51.58], [-0.62, 0.7, 51.56], [-2.2, 2.6, 51.33], [-2.73, 7.03, 50.91], [-5.98, 3.81, 50.7], [-6.47, 7.98, 50.14], [0.95, 4.45, 49.66], [-1.32, 3.71, 49.33], [-2.79, 5.6, 48.97], [-5.08, 4.7, 48.61], [-6.57, 6.54, 48.18], [0.16, 0.51, 47.84], [-1.39, 2.3, 47.41], [-1.86, 6.77, 47.05], [-5.21, 3.32, 46.63], [-5.66, 7.74, 46.27], [-7.18, 9.57, 45.88], [-0.43, 3.48, 45.52], [-1.94, 5.32, 45.11], [-4.26, 4.53, 44.76], [-5.81, 6.32, 44.34], [-8.09, 5.55, 43.98], [-0.58, 2.1, 43.56], [-1.03, 6.52, 43.2], [-4.36, 3.11, 42.81], [-4.85, 7.5, 42.45], [-6.36, 9.34, 42.04], [0.37, 3.31, 41.69], [-1.18, 5.1, 41.27], [-3.45, 4.33, 40.91], [-5.0, 6.12, 40.49], [-7.26, 5.3, 40.13], [0.27, 1.89, 39.74], [-0.22, 6.28, 39.38], [-3.54, 2.88, 38.97], [-4.05, 7.33, 38.62], [-5.6, 9.12, 38.2], [-7.87, 8.35, 37.84], [-0.36, 4.9, 37.42], [-2.63, 4.08, 37.06], [-4.15, 5.91, 36.67], [-6.45, 5.07, 36.31], [-7.95, 6.9, 35.9], [-1.22, 0.87, 35.55], [-2.77, 2.66, 35.13], [-3.26, 7.15, 34.76], [-4.74, 9.0, 34.29], [-6.99, 8.09, 34.05], [0.58, 4.71, 33.59], [-1.75, 3.95, 33.35], [-3.38, 5.72, 32.8], [-5.51, 4.69, 32.26], [-7.13, 6.42, 32.36], [-0.32, 0.63, 31.68], [-2.04, 2.36, 31.68], [-2.12, 6.5, 30.9], [-5.83, 3.84, 29.86], [-6.2, 7.91, 30.54], [1.2, 4.3, 29.7], [-1.23, 3.52, 29.64]], "largest_force_eV_per_A": 0.033}, "notes_on_the_results": {"warnings": ["The slab of Ag₂O₃ carries a field, by which its levels are put 0.30 eV lower at the interface than in its middle. The values are less sure for that.", "Alone, the slab of Ag₂O₃ has states deep in its gap, as a face that isn't fully reconstructed does. Its bare levels, the dipole and the work may therefore be far from a real surface's, and so may the line-up where the crystals hardly bond.", "In r²SCAN's narrower gaps the two crystals' bands overlap, so charge that passes between them may make the offsets too small.", "The joined cell has rearranged, moving an atom of O in Ag₂O₃ by 1.9 Å, and another search could end elsewhere.", "The crystals have begun to react or mix, and the values include that. These atoms have lost at least half of their shortest bonds to their own crystal, and are bonded to the other: 3 O of Ag₂O₃ (from Ag to Se)."]}, "run_times": ["structure search with the learned potential PET-MAD and D3 (169 atoms): 395 s on 16 vCPUs (Intel Xeon).", "r²SCAN+rVV10 potentials and edges of a bulk crystal in our DFT code, 2 runs (8 to 10 atoms): 7 to 10 s each on 16 vCPUs (AMD EPYC, Intel Xeon).", "HSE06 band edges of a bulk crystal in our DFT code, 2 runs (8 to 10 atoms): 14 to 29 s each on 16 vCPUs (AMD EPYC, Intel Xeon).", "r²SCAN+rVV10 relaxation of a slab in our DFT code, 5 runs (64 to 169 atoms): 47 to 974 s each on 16 vCPUs (AMD EPYC, Intel Xeon).", "r²SCAN+rVV10 single point of a slab in our DFT code, 5 runs (64 to 169 atoms): 40 to 393 s each on 16 vCPUs (AMD EPYC, Intel Xeon)."]}